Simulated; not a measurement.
{"capacitor": "A film of polar (Pca2₁) Hf₀.₅Zr₀.₅O₂ (111), 6 cation planes thick, at the polar bulk's lattice, between Pt(111) electrodes, polarised upwards, with one O vacancy just above cation plane 1 (by its place in the cubic fluorite), on a site that is fourfold in the bulk", "model": "It's a periodic stack at 0 K, which starts as one domain with abrupt, coherent interfaces, though the search may move their outermost anions. One slab of the electrode joins the film's top to the next image's bottom, which shorts the capacitor. The cell's area is 45.3 Å², each plane has 4 of the film's cations, and the electrodes are strained onto it. The alloy is one ordered arrangement, with the same composition in every layer, so its gap can differ from a random alloy's. Unless a change is named, the film starts stoichiometric, with each face ending in a whole plane of O, one for each outermost cation. Its polar axis is at about 55° to its normal. Polarisation is counted from the cubic fluorite's, with every O kept between its two planes of cations.", "method": "Plane-wave PAW DFT in VASP 6.6.1 at 520 eV, with 4 irreducible k-points, Gaussian smearing of 0.15 eV and no spin. For each face the learned potential PET-MAD proposed structures, from a basin-hopping search of the registry and the outermost atoms' places, at one orientation of the electrode. Where it found several low ones, they were ranked by three DFT steps each, in a film of 4 cation planes whose middle was held as in the bulk. The whole stack's atoms and its third cell vector were then relaxed in r²SCAN+rVV10, with PET-MAD proposing the steps. Every other method is a single point on that structure. In that relaxed stack PET-MAD tried 2 anions to take. After three DFT steps its best starts had 0.00 eV and 0.01 eV (from the unrelaxed site) over the one that was relaxed in r²SCAN+rVV10, as a neutral cell. The defect repeats every 45 Å² (2.2×10¹⁴ cm⁻²), with its nearest image 7.1 Å away. A defect can trade electrons with the electrodes, and a charged one is then a sheet of charge, which can cost more than a dilute one would. The O goes to O₂ at 0 K, with no zero-point energy or correction of the molecule's binding. Where atoms took each other's sites, the defect is given where it ended. The emptied site is carried with the cation planes beside it. The bands' shifts are those of the electrostatic potential at the cations. A barrier is the distance from the Fermi level to the film's band edge, extrapolated to its outermost cations along the straight line of the electrostatic potential at its middle's atoms, whose slope is the field. In a polar (001) fluorite that line is fitted with a tail from each face, which falls to 31% a plane, so its field is the one that the middle would have without the faces' distortions. r²SCAN+rVV10's edges are those of a crystal that repeats the film's middle, on a Γ-centred mesh and without spin–orbit coupling. A layer's offset is null where it lacks a fifth or more of the bulk's anions.", "known_errors": "These energies have no measured values to be checked against. Faces of nearly the same energy can have very different barriers, and the search can miss a lower one. Between HfO₂, Hf₀.₅Zr₀.₅O₂ and ZrO₂ on one electrode, beyond the usual shift between those films, 30% of the barriers differed by over 0.25 eV (14% of their mean), and the worst by 2.5 eV, which can reverse the change on switching. So such a difference may come from the face that was found, and not from the film or electrode.", "numerical_checks": "The relaxation took 7 DFT points, and left a largest force of 0.019 eV/Å. A single point with spin ended with no moment over 0.05 µB.", "doubts": ["Some of these results are doubtful; see the notes after them."], "the_film's_bulk": {"lattice": "stress-free", "atoms_in_its_cell": 12, "that_cell's_r²SCAN+rVV10_edges_A": [5.245, 5.035, 5.057], "angles_deg": [90.0, 90.0, 90.0], "gaps_eV": {"r²SCAN+rVV10": 4.59, "PBEsol": 4.03, "LDA": 3.97, "RPBE": 4.14, "TASK": 5.33, "HSE06": 5.75}, "the_polar_phase's_r²SCAN+rVV10_polarisation_across_the_film_uC_per_cm2": 31.9, "its_PBEsol_optical_permittivity": 5.31}, "the_electrodes": {"crystal": "fcc Pt", "face": "Pt(111)", "r²SCAN+rVV10_bulk_a_b_c_A": [3.935, 3.935, 3.935], "principal_strains_to_fit_the_film_percent": [-0.5, -3.1], "atomic_planes": 5, "atoms_in_its_first_plane": {"Pt": 7}}, "energy_to_make_it_eV": {"r²SCAN+rVV10": 3.72, "PBEsol": 3.4, "LDA": 3.9, "RPBE": 2.7, "the_methods_agree_in_sign": "yes", "PBEsol_on_a_finer_k-mesh": 3.42}, "without_the_defect": {"outcome": "It stays polar, with 100% of the bulk's polarisation across its middle.", "r²SCAN+rVV10_barriers_at_the_bottom_and_top_eV": {"for_electrons": [2.4, 2.41], "for_holes": [2.19, 2.18]}, "r²SCAN+rVV10_upward_field_MV_per_cm": 0.1}, "r²SCAN+rVV10_surroundings": {"the_emptied_site": {"height_above_the_bottom_cation_plane_A": 1.05, "its_nearest_atoms_before_A": "Zr 2.11; Zr 2.12; Hf 2.22; Hf 2.27; O 2.46; O 2.52; O 2.52; O 2.60", "and_after_A": "O 2.03; O 2.09; Zr 2.27; O 2.28; O 2.30; Hf 2.31; Hf 2.36; O 2.63"}, "electrons_that_the_electrode's_own_atoms_gain_at_the_bottom_and_top_by_Bader": [0.91, -0.01], "cation_planes_from_the_bottom": {"height_A": [0.0, 3.1, 6.05, 9.0, 11.95, 14.88], "cations'_offset_above_their_layer's_anions_A": [-0.2, 0.16, 0.16, 0.18, 0.17, 0.23], "that_offset_in_the_bulk_A": [0.17, 0.17, 0.17, 0.17, 0.17, 0.17], "states_at_the_Fermi_level_per_eV_and_cation": [0.039, 0.0021, 0.00012, 0.00015, 0.0027, 0.045], "cations'_mean_Bader_charge_e": [2.57, 2.66, 2.67, 2.67, 2.67, 2.58], "that_offset_without_the_defect_A": [0.13, 0.17, 0.17, 0.17, 0.17, 0.23], "the_defect's_shift_of_the_bands_against_the_Fermi_level_eV": [-0.01, -0.25, -0.19, -0.13, -0.1, -0.07]}}, "r²SCAN+rVV10_structure": {"formula": "O47Hf12Zr12Pt35", "cell_A": [[-3.486, 6.227, 0.0], [-7.27, 0.0, 0.0], [-2.402, -3.108, 30.122]], "only_these_atoms_are_printed": "those within 4.5 Å of the defect", "the_emptied_site_x_y_z_A": [-9.38, 4.86, 1.05], "atoms_x_y_z_A": "Pt -10.43 5.97 -2.87; Pt -8.40 4.15 -2.87; O -1.85 0.93 -0.72; O -8.39 4.21 -0.67; Zr -7.40 5.96 -0.34; O -3.66 3.79 -0.24; Hf -3.95 5.77 -0.11; O -5.91 0.40 0.06; O -5.89 4.70 0.11; Zr -5.51 2.66 0.19; Hf -2.01 2.69 0.26; O -3.79 1.54 0.76; O -7.38 2.35 1.05; O -4.32 6.02 1.87; O -5.11 3.13 2.24; O -2.25 2.95 2.33; O -7.24 5.76 2.35; Hf -3.88 1.56 2.93; Zr -7.58 1.64 3.01; O -5.83 0.67 3.05; Hf -5.53 4.88 3.19; Zr -9.00 4.85 3.28; O -7.33 3.62 3.70; O -3.60 4.60 4.07; O -8.48 5.32 5.19"}, "notes_on_the_results": {"doubts": ["In this stack, the bottom electrode's planes 1 and 2, counted from the film, slid over the next by up to 0.8 Å, out of its crystal's stacking.", "In this stack, the top electrode's planes 1 and 2, counted from the film, slid over the next by up to 0.8 Å, out of its crystal's stacking.", "In the capacitor that it's compared with, the bottom electrode's planes 1 and 2, counted from the film, slid over the next by up to 0.7 Å, out of its crystal's stacking.", "In the capacitor that it's compared with, the top electrode's planes 1 and 2, counted from the film, slid over the next by up to 0.7 Å, out of its crystal's stacking.", "The polar offset reversed at cation plane 1, so the energy includes that change in the film itself.", "At one face or both, the electrode's atoms moved by a median of up to 0.4 Å against the film, so the energy includes its sliding or rearranging."]}, "run_times": ["r²SCAN+rVV10 relaxation of the film's bulk crystal in VASP (12 atoms): 830 s on 32 vCPUs (AMD EPYC).", "r²SCAN+rVV10, PBEsol, LDA, RPBE, TASK band edges of the film's bulk crystal in VASP (12 atoms): 117 s on 32 vCPUs (AMD EPYC).", "HSE06 band edges of the film's bulk crystal in VASP (12 atoms): 3,415 s on 32 vCPUs (AMD EPYC).", "r²SCAN+rVV10 Berry phases and PBEsol optical permittivity of the film's bulk crystal in VASP (12 atoms): 938 s on 32 vCPUs (AMD EPYC).", "r²SCAN+rVV10 relaxation of an electrode's bulk crystal in VASP (4 atoms): 309 s on 16 vCPUs (AMD EPYC).", "r²SCAN+rVV10 relaxation and single points of a molecule in VASP (2 atoms): 313 s on 16 vCPUs (AMD EPYC).", "search for an interface's structure with the learned potential PET-MAD, 2 runs (71 atoms): 346 to 408 s each on 32 vCPUs (AMD EPYC, Intel Xeon).", "first relaxation of a capacitor with the learned potential PET-MAD, 4 runs (83 to 107 atoms): 16 to 18 s each on 8 vCPUs (AMD EPYC).", "r²SCAN+rVV10 relaxation of a capacitor in VASP, with steps from PET-MAD, 8 runs (83 to 107 atoms): 1,013 to 4,377 s each on 32 vCPUs (AMD EPYC, Intel Xeon).", "search for a defect's site with the learned potential PET-MAD (107 atoms): 67 s on 32 vCPUs (Intel Xeon).", "r²SCAN+rVV10 single point of a capacitor in VASP, with Bader charges by critic2, 2 runs (106 to 107 atoms): 837 to 1,125 s each on 32 vCPUs (AMD EPYC).", "PBEsol, LDA, RPBE single points of a capacitor in VASP, 2 runs (106 to 107 atoms): 1,076 to 1,374 s each on 32 vCPUs (AMD EPYC, Intel Xeon).", "PBEsol single point of a capacitor in VASP, 2 runs (106 to 107 atoms): 1,049 to 2,068 s each on 32 vCPUs (AMD EPYC, Intel Xeon).", "r²SCAN+rVV10 single point of a capacitor with spin in VASP, 2 runs (106 to 107 atoms): 2,216 to 2,291 s each on 32 vCPUs (AMD EPYC, Intel Xeon).", "TASK single point of a capacitor in VASP (107 atoms): 1,055 s on 32 vCPUs (AMD EPYC).", "r²SCAN+rVV10 band edges and Berry phase of a crystal that repeats the film's middle in VASP (12 atoms): 81 s on 32 vCPUs (AMD EPYC)."]}